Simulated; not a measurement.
{"formula": "ScVSn", "space_group": "P4/nmm", "property": "Bader charges", "method": {"name": "r²SCAN, with Bader's analysis of the density", "program": "our DFT code", "known_error": "In our tests on over 100 crystals, our DFT code's and VASP's mean charges of an element differed by 0.01 e in the median, and by about 0.3 e at most, in perchlorates, where our DFT code's match a calculation with all the electrons."}, "notes": ["A Bader charge is not an oxidation state: in a salt it's usually smaller, and in an alloy it also counts how the atoms share the space.", "Our own script averages the atoms' charges, and gives any maximum of the density on a bond between two like atoms of a non-metal or metalloid to those atoms.", "Electrons between the atoms, as in an electride, count as an atom's unless the density has a maximum there.", "The values leave out spin–orbit coupling.", "The remaining notes are on the crystal's structure and ground state.", "r²SCAN can give a metal moments that are too large, or that the real one lacks, and can choose the wrong order.", "r²SCAN's large moments on V made several metals' volumes over 5% too large in our tests."], "values": {"mean_charges_e": {"Sc": 1.47, "V": 0.4, "Sn": -1.87}, "mean_basin_volumes_Å3": {"Sc": 12.7, "V": 15.5, "Sn": 33.5}}, "structure": {"origin_choice": 2, "cell": {"a": 4.052, "c": 7.516}, "sites": [["Sc", "2c", 0.25, 0.25, 0.3403], ["V", "2a", 0.75, 0.25, 0], ["Sn", "2c", 0.25, 0.25, 0.7402]], "relaxed_in": "r²SCAN", "starting_structure": "a guess, made by putting other elements into a known structure and scaling its cell"}, "ground_state": {"method": "r²SCAN", "program": "our DFT code", "energy_above_hull_meV_per_atom": 58, "magnetic_order": "antiferromagnetic"}, "run_times": {"this_property": ["Our DFT code, r²SCAN single point with Bader charges (6 atoms, 720 k-points, spin-polarised): 45 s on 4 vCPUs (AMD EPYC)."]}}